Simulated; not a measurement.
{"series": "Ir clusters on bare TiC(100)", "what_changes": "the number of atoms", "about": "These values are gathered from the members' own records, and the series may have further members that aren't given here. A pair of members is compared in the methods that have both. The methods disagree on it if two put it in opposite orders, each by more than any stated margin, and it's otherwise too close to tell if one is within that margin. Signs are counted likewise. A percentage is null where the mean size is within the margin. Agreement between methods doesn't show that they're right.", "quantities": [{"quantity": "heaped less flat, for the whole cluster (positive if flat is lower), in eV", "methods_and_checks": ["Slab DFT in our DFT code, on the lowest flat and heaped clusters that a search with learned potentials and DFT found. Each semilocal method relaxed those, and any hybrid's or VASP's values are single points. A positive binding is a gain. One that breaks or much stretches a bond of the slab counts as reacted, and is used only where no other was found, or where most clusters react. A cluster is heaped if an atom sits on top of others, or stands over 1.2 Å above one and clearly further from the slab, so an upright one counts. Any other is called flat, and can be tilted, puckered or even three-dimensional. Either may be a saddle. This method missed our own marks against measurements. In r²SCAN+rVV10, dimers' binding on metals had a median error of 47% (0.09 eV; always guessing the measured median gives 34%), too strong in 6 of 14, with the right sign in 10 of 11 changes over 0.1 eV. Lone atoms' binding, nearly all on metals, had a median error of 26% (0.53 eV; always guessing the measured median gives 15%), too strong in 21 of 26, with the right sign in 48 of 62 changes over 0.1 eV. Whether the flat cluster of six is the lower gave the observed wetting in 50 of 59 pairs, and wrongly said 'wets' in 9 and 'does not wet' in 0, while guessing that metals alone are wetted gets 50. No nitride, silica or passivated face was among these. The search can miss a form's lowest cluster, and the slab, its mesh or a sheet's cell can be too small. A search of twice the effort from another seed, on 25 random pairs whose surface mostly stays intact, ended over 0.1 eV lower for 8 of 129 structures and as much higher for 1 (by at most 1.2 eV, or 11% of that one's binding against free atoms). It found 6 forms that the first hadn't, and missed 3. With a denser mesh (and a metal one layer thicker) or a wider sheet, the binding per atom of 12 clusters of four against free atoms moved by at most 0.09 eV (2%). Heaped less flat moved by at most 0.11 eV (10% of its mean size), but for one case whose new search missed the lowest heap, by 2.0 eV."], "members": [{"member": "2 atoms", "r²SCAN+rVV10": 2.71, "PBEsol": 3.02}, {"member": "3 atoms", "r²SCAN+rVV10": 1.78, "RPBE": 1.46, "PBEsol": 1.91}, {"member": "4 atoms", "r²SCAN+rVV10": 1.0, "RPBE": 0.75, "PBEsol": 1.2}, {"member": "5 atoms", "note": "A reacted structure lies 0.4 eV lower in r²SCAN+rVV10. Its own record lists doubts.", "r²SCAN+rVV10": 0.33, "RPBE": 0.15, "PBEsol": 0.37}, {"member": "6 atoms", "note": "Its own record lists doubts.", "r²SCAN+rVV10": 0.98, "RPBE": 0.82, "PBEsol": 1.18}], "agreement": {"margin": 0.05, "all methods": {"on_each_member's_sign": {"agree": 5, "disagree": 0}, "on_each_pair's_order": {"agree": 9, "disagree": 0, "too_close_to_tell": 1}}, "PBEsol against r²SCAN+rVV10": {"on_each_member's_sign": {"agree": 5, "disagree": 0}, "on_each_pair's_order": {"agree": 9, "disagree": 0, "too_close_to_tell": 1}, "mean_difference": 0.176, "mean_absolute_difference_as_percent_of_the_mean_size": 12.9, "mean_absolute_difference_in_changes_between_members_as_percent_of_their_mean_size": 11.0}, "RPBE against r²SCAN+rVV10": {"on_each_member's_sign": {"agree": 4, "disagree": 0}, "on_each_pair's_order": {"agree": 5, "disagree": 0, "too_close_to_tell": 1}, "mean_difference": -0.228, "mean_absolute_difference_as_percent_of_the_mean_size": 22.2, "mean_absolute_difference_in_changes_between_members_as_percent_of_their_mean_size": 12.6}}}, {"quantity": "binding of the last atom, against a lone adatom, in eV", "methods_and_checks": ["Slab DFT in our DFT code, on the lowest flat and heaped clusters that a search with learned potentials and DFT found. Each semilocal method relaxed those, and any hybrid's or VASP's values are single points. A positive binding is a gain. One that breaks or much stretches a bond of the slab counts as reacted, and is used only where no other was found, or where most clusters react. A cluster is heaped if an atom sits on top of others, or stands over 1.2 Å above one and clearly further from the slab, so an upright one counts. Any other is called flat, and can be tilted, puckered or even three-dimensional. Either may be a saddle. This method missed our own marks against measurements. In r²SCAN+rVV10, dimers' binding on metals had a median error of 47% (0.09 eV; always guessing the measured median gives 34%), too strong in 6 of 14, with the right sign in 10 of 11 changes over 0.1 eV. Lone atoms' binding, nearly all on metals, had a median error of 26% (0.53 eV; always guessing the measured median gives 15%), too strong in 21 of 26, with the right sign in 48 of 62 changes over 0.1 eV. Whether the flat cluster of six is the lower gave the observed wetting in 50 of 59 pairs, and wrongly said 'wets' in 9 and 'does not wet' in 0, while guessing that metals alone are wetted gets 50. No nitride, silica or passivated face was among these. The search can miss a form's lowest cluster, and the slab, its mesh or a sheet's cell can be too small. A search of twice the effort from another seed, on 25 random pairs whose surface mostly stays intact, ended over 0.1 eV lower for 8 of 129 structures and as much higher for 1 (by at most 1.2 eV, or 11% of that one's binding against free atoms). It found 6 forms that the first hadn't, and missed 3. With a denser mesh (and a metal one layer thicker) or a wider sheet, the binding per atom of 12 clusters of four against free atoms moved by at most 0.09 eV (2%). Heaped less flat moved by at most 0.11 eV (10% of its mean size), but for one case whose new search missed the lowest heap, by 2.0 eV."], "members": [{"member": "2 atoms", "r²SCAN+rVV10": 1.07, "PBEsol": 1.05}, {"member": "3 atoms", "r²SCAN+rVV10": 1.56, "PBEsol": 1.46}, {"member": "4 atoms", "r²SCAN+rVV10": 1.13, "RPBE": 0.91, "PBEsol": 1.24}, {"member": "5 atoms", "note": "A reacted structure lies 0.4 eV lower in r²SCAN+rVV10. Its own record lists doubts.", "r²SCAN+rVV10": 1.37, "RPBE": 1.23, "PBEsol": 1.38}, {"member": "6 atoms", "note": "Its own record lists doubts.", "r²SCAN+rVV10": 2.05, "RPBE": 1.93, "PBEsol": 2.19}], "agreement": {"margin": 0.05, "all methods": {"on_each_member's_sign": {"agree": 5, "disagree": 0}, "on_each_pair's_order": {"agree": 10, "disagree": 0}}, "PBEsol against r²SCAN+rVV10": {"on_each_member's_sign": {"agree": 5, "disagree": 0}, "on_each_pair's_order": {"agree": 10, "disagree": 0}, "mean_difference": 0.028, "mean_absolute_difference_as_percent_of_the_mean_size": 5.3, "mean_absolute_difference_in_changes_between_members_as_percent_of_their_mean_size": 25.5}, "RPBE against r²SCAN+rVV10": {"on_each_member's_sign": {"agree": 3, "disagree": 0}, "on_each_pair's_order": {"agree": 3, "disagree": 0}, "mean_difference": -0.16, "mean_absolute_difference_as_percent_of_the_mean_size": 10.5, "mean_absolute_difference_in_changes_between_members_as_percent_of_their_mean_size": 10.9}}}, {"quantity": "energy per atom over the bulk metal, in eV", "methods_and_checks": ["Slab DFT in our DFT code, on the lowest flat and heaped clusters that a search with learned potentials and DFT found. Each semilocal method relaxed those, and any hybrid's or VASP's values are single points. A positive binding is a gain. One that breaks or much stretches a bond of the slab counts as reacted, and is used only where no other was found, or where most clusters react. A cluster is heaped if an atom sits on top of others, or stands over 1.2 Å above one and clearly further from the slab, so an upright one counts. Any other is called flat, and can be tilted, puckered or even three-dimensional. Either may be a saddle. This method missed our own marks against measurements. In r²SCAN+rVV10, dimers' binding on metals had a median error of 47% (0.09 eV; always guessing the measured median gives 34%), too strong in 6 of 14, with the right sign in 10 of 11 changes over 0.1 eV. Lone atoms' binding, nearly all on metals, had a median error of 26% (0.53 eV; always guessing the measured median gives 15%), too strong in 21 of 26, with the right sign in 48 of 62 changes over 0.1 eV. Whether the flat cluster of six is the lower gave the observed wetting in 50 of 59 pairs, and wrongly said 'wets' in 9 and 'does not wet' in 0, while guessing that metals alone are wetted gets 50. No nitride, silica or passivated face was among these. The search can miss a form's lowest cluster, and the slab, its mesh or a sheet's cell can be too small. A search of twice the effort from another seed, on 25 random pairs whose surface mostly stays intact, ended over 0.1 eV lower for 8 of 129 structures and as much higher for 1 (by at most 1.2 eV, or 11% of that one's binding against free atoms). It found 6 forms that the first hadn't, and missed 3. With a denser mesh (and a metal one layer thicker) or a wider sheet, the binding per atom of 12 clusters of four against free atoms moved by at most 0.09 eV (2%). Heaped less flat moved by at most 0.11 eV (10% of its mean size), but for one case whose new search missed the lowest heap, by 2.0 eV."], "members": [{"member": "2 atoms", "r²SCAN+rVV10": 1.97, "PBEsol": 1.91}, {"member": "3 atoms", "r²SCAN+rVV10": 1.63, "RPBE": 1.34, "PBEsol": 1.59}, {"member": "4 atoms", "r²SCAN+rVV10": 1.57, "RPBE": 1.32, "PBEsol": 1.49}, {"member": "5 atoms", "note": "A reacted structure lies 0.4 eV lower in r²SCAN+rVV10. Its own record lists doubts.", "r²SCAN+rVV10": 1.48, "RPBE": 1.24, "PBEsol": 1.4}, {"member": "6 atoms", "note": "Its own record lists doubts.", "r²SCAN+rVV10": 1.31, "RPBE": 1.07, "PBEsol": 1.21}], "agreement": {"margin": 0.04, "all methods": {"on_each_member's_sign": {"agree": 5, "disagree": 0}, "on_each_pair's_order": {"agree": 9, "disagree": 0, "too_close_to_tell": 1}}, "PBEsol against r²SCAN+rVV10": {"on_each_member's_sign": {"agree": 5, "disagree": 0}, "on_each_pair's_order": {"agree": 10, "disagree": 0}, "mean_difference": -0.072, "mean_absolute_difference_as_percent_of_the_mean_size": 4.5, "mean_absolute_difference_in_changes_between_members_as_percent_of_their_mean_size": 9.5}, "RPBE against r²SCAN+rVV10": {"on_each_member's_sign": {"agree": 4, "disagree": 0}, "on_each_pair's_order": {"agree": 5, "disagree": 0, "too_close_to_tell": 1}, "mean_difference": -0.255, "mean_absolute_difference_as_percent_of_the_mean_size": 17.0, "mean_absolute_difference_in_changes_between_members_as_percent_of_their_mean_size": 15.2}}}]}